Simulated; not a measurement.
{"series": "Adsorption of CoCp2 on H-ended (100) faces", "what_changes": "the semiconductor", "about": "These values are gathered from the members' own records, and the series may have further members that aren't given here. A pair of members is compared in the methods that have both. The methods disagree on it if two put it in opposite orders, each by more than any stated margin, and it's otherwise too close to tell if one is within that margin. Signs are counted likewise. A percentage is null where the mean size is within the margin. Agreement between methods doesn't show that they're right.", "quantities": [{"quantity": "adsorption energy, in eV", "methods_and_checks": ["Plane-wave PAW DFT, with one adsorbate in a periodic slab's cell. A learned potential proposed the poses, r²SCAN+rVV10 relaxed the best, and the other functionals took its lowest structure, which they relaxed again on metals and left as it was elsewhere, so another form may be lower in them. Each value is for the lowest structure found in which the adsorbate stays whole, counted from the clean slab and the free adsorbate, and is negative for binding. A member that reacted in every start, or in effect in its lowest structure, is missing. Reactions weren't searched for and no barrier was calculated, so a member with no remark on a lower product may be only metastable too. Members can also differ in their cell, as each one's coverage shows, and unlike surfaces in their slab's thickness and in how fully they're ended."], "members": [{"member": "Si(100)-(2×1), with one H on each dimer atom", "note": "0.8 per nm²; no bond to the surface; its class is unchecked against measurements; its own record has a doubt", "r²SCAN+rVV10": -0.51, "rev-vdW-DF2": -0.55, "RPBE-D3": -0.51, "HSE06-D3": -0.59}, {"member": "Si₀.₅Ge₀.₅(100)-(2×1), with one H on each dimer atom", "note": "0.8 per nm²; no bond to the surface; its class is unchecked against measurements; its own record has a doubt", "r²SCAN+rVV10": -0.51, "rev-vdW-DF2": -0.51, "RPBE-D3": -0.5, "HSE06-D3": -0.61}, {"member": "Ge(100)-(2×1), with one H on each dimer atom", "note": "0.8 per nm²; no bond to the surface; its class is unchecked against measurements; its own record has a doubt", "r²SCAN+rVV10": -0.52, "rev-vdW-DF2": -0.55, "RPBE-D3": -0.53, "HSE06-D3": -0.61}], "agreement": {"margin": 0.05, "all methods": {"on_each_member's_sign": {"agree": 3, "disagree": 0}, "on_each_pair's_order": {"agree": 0, "disagree": 0, "too_close_to_tell": 3}}, "rev-vdW-DF2 against r²SCAN+rVV10": {"on_each_member's_sign": {"agree": 3, "disagree": 0}, "on_each_pair's_order": {"agree": 0, "disagree": 0, "too_close_to_tell": 3}, "mean_difference": -0.0233, "mean_absolute_difference_as_percent_of_the_mean_size": 4.5, "mean_absolute_difference_in_changes_between_members_as_percent_of_their_mean_size": null}, "RPBE-D3 against r²SCAN+rVV10": {"on_each_member's_sign": {"agree": 3, "disagree": 0}, "on_each_pair's_order": {"agree": 0, "disagree": 0, "too_close_to_tell": 3}, "mean_difference": 0.0, "mean_absolute_difference_as_percent_of_the_mean_size": 1.3, "mean_absolute_difference_in_changes_between_members_as_percent_of_their_mean_size": null}, "HSE06-D3 against r²SCAN+rVV10": {"on_each_member's_sign": {"agree": 3, "disagree": 0}, "on_each_pair's_order": {"agree": 0, "disagree": 0, "too_close_to_tell": 3}, "mean_difference": -0.09, "mean_absolute_difference_as_percent_of_the_mean_size": 17.5, "mean_absolute_difference_in_changes_between_members_as_percent_of_their_mean_size": null}}}]}